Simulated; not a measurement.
{"material": "Pnma AgTe(100) on Fm-3m SrSe(100)", "family": "junctions of semiconductors and insulators", "design": {"substrate": "SrSe", "film": "AgTe", "fit": 1}, "method": "Our DFT code. r²SCAN+rVV10 with PAW at 480 eV and a dipole correction, on two stoichiometric slabs that meet at one interface, in vacuum. A metal's slab is about 12 Å thick, and another's about 18 to 22 Å, or less in the densest crystals. The learned potential PET-MAD, with D3, thins the strained film, relaxes each slab's far face, and searches the placings of a few stored endings. It moves a magnetic metal, and some other magnets, only as a whole, and those thin as a usual metal does. For up to three pairs of endings, DFT then relaxes up to 6 Å on each side of the interface, with the rest of the film rigid, and the same atoms of each slab alone. The values are those of the pair with the highest work of separation less the cost of its two cuts, which is the potential's less what the bare slabs gain in DFT. Band edges are the unstrained bulk crystals' in HSE06, plus spin–orbit shifts from r²SCAN in VASP where an element is as heavy as Cu (in a magnet, only with Se, Br, Te or I). They are lined up by the atoms' potentials in each slab's middle, and followed to the interface along any field there. Where a metal's carriers enter r²SCAN's own bands, they are read just behind the relaxed atoms. The crystals were relaxed once beforehand in VASP's r²SCAN+rVV10, and PET-MAD ranked their faces.", "check_against_measurements": {"summary": "The valence offsets were compared with published measurements on 103 pairs, whatever face was measured, and the conduction offsets on 40, many of them derived from measured gaps. They were 0.91 and 0.93 eV off (root mean square). Half of the valence offsets were within 0.38 eV, but 19 missed by over 1 eV, and the worst by 3.9 eV. Sorted afterwards, those with a face that is said to be made neutral by a partly filled plane, or with a warning of a field, did no better than predicting no change, and those with a gap of over 6 eV were about 1.2 eV off. The work and the dipole are unchecked. About a fifth of the library was added after this comparison: most of its magnets, ordered alloys and semimetals, every crystal of over 24 atoms, and those with Pr, Nd or a noble gas.", "properties": {"valence offset": {"bar": "missed, with a mean error in a change of 0.92 eV, against a bar of 0.35 and 1.76 for predicting no change", "least_change_taken_as_resolved": "0.95 eV"}, "conduction offset": {"bar": "missed, with a mean error in a change of 0.70 eV, against a bar of 0.35 and 1.42 for predicting no change", "least_change_taken_as_resolved": "0.95 eV"}}}, "known_limit": "Our DFT code often warns that a k-mesh, which is shifted off Γ, lacks the crystal's symmetry. For 107 bulk crystals with that warning, the HSE06 gaps were within 0.1 eV of VASP's. Its effect on the slabs is untested.", "no_result": "The band edges of bulk AgTe couldn't be calculated, so no DFT was run on the interface. The electrons did not reach self-consistency.", "run_times": ["structure search with the learned potential PET-MAD and D3 (72 atoms): 123 s on 16 vCPUs (AMD EPYC).", "r²SCAN+rVV10 potentials and edges of a bulk crystal in our DFT code, 2 runs (2 to 32 atoms): 7 to 20 s each on 16 vCPUs (AMD EPYC, Intel Xeon).", "HSE06 band edges of a bulk crystal in our DFT code (2 atoms): 6 s on 16 vCPUs (AMD EPYC).", "HSE06 band edges of a bulk crystal in our DFT code (32 atoms): 47 s on 60 vCPUs (Intel Xeon)."]}